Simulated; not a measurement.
{"material": "F-43m AlP(110) on I-42d CuGaSe₂(110)", "family": "junctions of semiconductors and insulators", "design": {"substrate": "CuGaSe2", "film": "AlP", "fit": 1}, "method": "One abrupt interface between two stoichiometric slabs in vacuum, at 0 K, with the film strained to the substrate. Indices are on the axes of each space group's standard setting. Each crystal was relaxed beforehand in r²SCAN+rVV10 in VASP. The learned potential PET-MAD ranked its faces and endings, and with D3 chose the arrangement, and but for magnetic metals and some other magnets set the film's thinning and inner displacements and each slab's far face, which DFT holds as they are. r²SCAN+rVV10 in our DFT code (PAW, 480 eV, dipole correction) relaxed up to 6 Å on each side of the interface, and the same atoms of each slab alone, for up to three pairs of endings. The values are those of the pair with the highest work of separation less the cost of its two cuts, which is the potential's less what the bare slabs gain in DFT. Band edges are those of the unstrained bulk crystals in HSE06, plus any spin–orbit shift from r²SCAN in VASP, lined up by the atoms' potentials in each slab's middle, and followed to the interface along any field there.", "check_against_measurements": {"summary": "The valence offsets were compared with published measurements on 103 pairs, whatever face was measured, and the conduction offsets on 40, many of them derived from measured gaps. They were 0.91 and 0.93 eV off (root mean square). Half of the valence offsets were within 0.38 eV, but 19 missed by over 1 eV, and the worst by 3.9 eV. Sorted afterwards, those with a face that is said to be made neutral by a partly filled plane, or with a warning of a field, did no better than predicting no change, and those with a gap of over 6 eV were about 1.2 eV off. The work and the dipole are unchecked. About a fifth of the library was added after this comparison: most of its magnets, ordered alloys and semimetals, every crystal of over 24 atoms, and those with Pr, Nd or a noble gas.", "properties": {"valence offset": {"bar": "missed, with a mean error in a change of 0.92 eV, against a bar of 0.35 and 1.76 for predicting no change", "least_change_taken_as_resolved": "0.95 eV"}, "conduction offset": {"bar": "missed, with a mean error in a change of 0.70 eV, against a bar of 0.35 and 1.42 for predicting no change", "least_change_taken_as_resolved": "0.95 eV"}}}, "known_limit": "Our DFT code often warns that a k-mesh, which is shifted off Γ, lacks the crystal's symmetry. For 107 bulk crystals with that warning, the HSE06 gaps were within 0.1 eV of VASP's. Its effect on the slabs is untested.", "warnings": ["Nothing tests how far the two crystals would react in time, or whether this interface could be grown. Other faces, endings or oxygen contents can give very different values."], "substrate": {"formula": "CuGaSe2", "space_group": "I-42d", "lattice_lengths_A": [5.594, 5.594, 11.04], "face": "(110)", "cells_in_the_ending": 1, "outer_planes_before_relaxing": "CuGaSe₂, CuGaSe₂ at 2.0 Å", "on_the_relaxed_bare_face": "each element's outermost atom lies at a depth of 0.0 Å for Se, 0.9 Å for Ga and 0.9 Å for Cu", "hse06_gap_eV": 1.36, "r2scan_rvv10_gap_without_spin_orbit_coupling_eV": 0.59, "spin_orbit_coupling_included": true, "bare_ionisation_energy_eV": 5.59, "bare_electron_affinity_eV": 4.23}, "film": {"formula": "AlP", "space_group": "F-43m", "lattice_lengths_A": [5.464, 5.464, 5.464], "face": "(110)", "cells_in_the_ending": 1, "outer_planes_before_relaxing": "AlP, AlP at 1.9 Å", "on_the_relaxed_bare_face": "each element's outermost atom lies at a depth of 0.0 Å for P and 0.6 Å for Al", "note": "The lattice lengths are the unstrained crystal's, and the bare levels the strained film's.", "hse06_gap_eV": 2.27, "r2scan_rvv10_gap_without_spin_orbit_coupling_eV": 1.86, "spin_orbit_coupling_included": false, "bare_ionisation_energy_eV": 6.38, "bare_electron_affinity_eV": 4.12}, "fit": "2 cells of AlP(110) on 1 of CuGaSe₂(110), with [1-12] along [1-11], in 43.7 Å² and 88 atoms; the film is strained by +2.4% and +1.0% in the plane and −0.7% along its normal", "values": {"valence_offset_eV": -0.74, "conduction_offset_eV": 0.16, "work_of_separation_J_per_m2": 1.69, "shortest_distance_across_A": 2.23, "interface_dipole_eV": 0.05, "alignment": "straddling (type I), with the lower conduction edge in CuGaSe₂ and the higher valence edge in CuGaSe₂"}, "standard_errors": {}, "definitions": {"valence_offset_eV": "The film's valence edge less the substrate's.", "conduction_offset_eV": "The film's conduction edge less the substrate's.", "work_of_separation_J_per_m2": "The energy to part the interface into two relaxed slabs, with the film still strained.", "shortest_distance_across_A": "The shortest distance between an atom of the substrate and one of the film.", "interface_dipole_eV": "How far joining raises the film's levels against the substrate's, from where a common vacuum level puts them."}, "search": ["the learned potential PET-MAD, with D3's dispersion, relaxed 32 placings, and has a work of separation of 1.68 J/m² for this one", "CuGaSe₂ ends, before relaxing and in one cell of its face, in CuGaSe₂, CuGaSe₂ at 2.0 Å", "AlP ends, before relaxing and in one cell of its face, in AlP, AlP at 1.9 Å"], "other_endings": [], "bonding": "shortest distance across 2.23 Å (P–Cu, the film's atom first); contacts within 1.17 times their covalent radii and 0.7 Å of both atoms' shortest: P–Cu 2.3 per nm² at 2.23 Å, P–Ga 2.3 per nm² at 2.34 Å, Al–Se 4.6 per nm² at 2.43–2.49 Å", "structure": {"cell_A": [[6.791, 0.0, 0.0], [-2.183, 6.431, 0.0], [0.0, 0.0, 56.0]], "symbols": "Se Cu Ga Se Se Cu Ga Se Se Cu Ga Se Se Cu Ga Se Se Cu Ga Se Se Cu Ga Se Se Cu Ga Se Se Cu Ga Se Se Cu Ga Se Se Cu Ga Se Se Cu Ga Se Se Cu Ga Se Al P Al P Al P Al P Al P Al P Al P Al P Al P Al P Al P Al P Al P Al P Al P Al P Al P Al P Al P Al P", "substrate_atoms": 48, "positions_from_the_learned_potential_A": [[-1.15, 5.7, 7.64], [5.3, 3.41, 8.24], [3.08, 0.39, 8.22], [3.39, 2.47, 7.3], [0.1, 2.42, 9.65], [2.5, 3.03, 9.44], [6.72, 0.0, 9.64], [2.31, 5.52, 9.65], [3.44, 2.4, 11.58], [1.21, 6.42, 11.59], [-1.07, 3.23, 11.61], [-1.07, 5.65, 11.63], [2.34, 5.64, 13.57], [6.79, 0.0, 13.58], [2.3, 3.22, 13.58], [0.02, 2.4, 13.6], [-1.07, 5.61, 15.55], [5.7, 3.22, 15.56], [3.4, 0.0, 15.56], [3.43, 2.42, 15.58], [0.04, 2.42, 17.53], [2.3, 3.22, 17.54], [6.79, 0.0, 17.54], [2.33, 5.61, 17.56], [3.42, 2.4, 19.5], [3.4, 0.0, 19.52], [5.7, 3.22, 19.52], [-1.05, 5.64, 19.53], [2.34, 5.64, 21.48], [6.79, 0.0, 21.5], [2.3, 3.22, 21.5], [0.02, 2.4, 21.51], [-1.07, 5.61, 23.46], [5.7, 3.22, 23.47], [3.4, 0.0, 23.47], [3.43, 2.42, 23.49], [0.04, 2.42, 25.44], [2.3, 3.21, 25.45], [4.6, 6.42, 25.45], [2.32, 5.61, 25.45], [3.41, 2.39, 27.42], [1.21, 6.42, 27.41], [5.67, 3.23, 27.41], [-1.06, 5.64, 27.43], [2.34, 5.62, 29.36], [4.65, 6.3, 29.51], [2.42, 3.22, 29.49], [0.08, 2.34, 29.38], [6.52, 0.17, 48.12], [-0.0, 2.41, 48.7], [-1.04, 3.15, 46.71], [-0.98, 5.55, 46.64], [-2.13, 6.37, 44.7], [0.09, 2.35, 44.74], [-1.03, 3.15, 42.81], [-0.98, 5.55, 42.81], [-2.12, 6.36, 40.89], [0.11, 2.33, 40.89], [-1.03, 3.15, 38.97], [-0.98, 5.55, 38.97], [-2.12, 6.36, 37.05], [0.11, 2.33, 37.05], [-1.03, 3.15, 35.15], [-0.98, 5.55, 35.15], [-2.1, 6.35, 33.22], [0.11, 2.32, 33.23], [-1.05, 3.25, 31.4], [-1.02, 5.58, 31.29], [2.03, 3.39, 48.12], [2.3, 5.63, 48.7], [1.27, 6.37, 46.71], [3.5, 2.33, 46.64], [2.35, 3.16, 44.7], [2.39, 5.56, 44.74], [1.27, 6.36, 42.81], [3.5, 2.33, 42.81], [2.36, 3.15, 40.89], [2.41, 5.55, 40.89], [1.27, 6.36, 38.97], [3.5, 2.33, 38.97], [2.36, 3.15, 37.05], [2.41, 5.55, 37.05], [1.27, 6.36, 35.15], [3.51, 2.33, 35.14], [2.35, 3.17, 33.25], [2.42, 5.55, 33.24], [1.2, 6.34, 31.38], [3.52, 2.32, 31.34]], "relaxed_positions_A": [[-1.15, 5.7, 7.64], [5.3, 3.41, 8.24], [3.08, 0.39, 8.22], [3.39, 2.47, 7.3], [0.1, 2.42, 9.65], [2.5, 3.03, 9.44], [6.72, 0.0, 9.64], [2.31, 5.52, 9.65], [3.44, 2.4, 11.58], [1.21, 6.42, 11.59], [-1.07, 3.23, 11.61], [-1.07, 5.65, 11.63], [2.34, 5.64, 13.57], [6.79, 0.0, 13.58], [2.3, 3.22, 13.58], [0.02, 2.4, 13.6], [-1.07, 5.61, 15.55], [5.7, 3.22, 15.56], [3.4, 0.0, 15.56], [3.43, 2.42, 15.58], [0.04, 2.42, 17.53], [2.3, 3.22, 17.54], [6.79, 0.0, 17.54], [2.33, 5.61, 17.56], [3.42, 2.4, 19.5], [3.4, 0.0, 19.52], [5.7, 3.22, 19.52], [-1.05, 5.64, 19.53], [2.34, 5.64, 21.48], [6.79, 0.0, 21.5], [2.3, 3.22, 21.5], [0.02, 2.4, 21.51], [-1.07, 5.61, 23.46], [5.7, 3.22, 23.47], [3.4, 0.0, 23.47], [3.43, 2.42, 23.49], [0.04, 2.42, 25.44], [2.3, 3.21, 25.45], [4.6, 6.42, 25.44], [2.32, 5.61, 25.46], [3.4, 2.39, 27.41], [1.2, 6.42, 27.41], [5.67, 3.23, 27.4], [-1.07, 5.64, 27.44], [2.35, 5.63, 29.35], [4.66, 6.31, 29.52], [2.42, 3.22, 29.48], [0.07, 2.34, 29.37], [6.52, 0.17, 48.14], [0.0, 2.41, 48.73], [-1.03, 3.15, 46.73], [-0.98, 5.55, 46.66], [-2.13, 6.37, 44.73], [0.09, 2.35, 44.76], [-1.03, 3.15, 42.83], [-0.98, 5.55, 42.83], [-2.12, 6.36, 40.91], [0.11, 2.33, 40.91], [-1.03, 3.15, 38.99], [-0.98, 5.55, 38.99], [-2.12, 6.36, 37.08], [0.11, 2.33, 37.08], [-1.03, 3.15, 35.16], [-0.98, 5.55, 35.17], [-2.1, 6.35, 33.22], [0.11, 2.32, 33.23], [-1.06, 3.25, 31.39], [-1.01, 5.58, 31.3], [2.04, 3.39, 48.14], [2.31, 5.63, 48.73], [1.27, 6.37, 46.73], [3.51, 2.33, 46.66], [2.36, 3.16, 44.73], [2.4, 5.56, 44.76], [1.28, 6.36, 42.83], [3.51, 2.33, 42.83], [2.37, 3.15, 40.91], [2.42, 5.55, 40.91], [1.28, 6.36, 38.99], [3.51, 2.33, 38.99], [2.37, 3.15, 37.08], [2.42, 5.55, 37.08], [1.27, 6.36, 35.16], [3.51, 2.33, 35.15], [2.35, 3.17, 33.25], [2.43, 5.56, 33.24], [1.2, 6.34, 31.37], [3.51, 2.32, 31.34]], "largest_force_eV_per_A": 0.02}, "run_times": ["structure search with the learned potential PET-MAD and D3 (88 atoms): 167 s on 16 vCPUs (AMD EPYC).", "r²SCAN+rVV10 potentials and edges of a bulk crystal in our DFT code, 2 runs (2 to 8 atoms): 7 to 12 s each on 16 vCPUs (AMD EPYC).", "HSE06 band edges of a bulk crystal in our DFT code, 2 runs (2 to 8 atoms): 4 to 14 s each on 16 vCPUs (AMD EPYC).", "r²SCAN+rVV10 relaxation of a slab in our DFT code, 3 runs (40 to 88 atoms): 18 to 267 s each on 16 vCPUs (AMD EPYC).", "r²SCAN+rVV10 single point of a slab in our DFT code, 3 runs (40 to 88 atoms): 19 to 148 s each on 16 vCPUs (AMD EPYC)."]}